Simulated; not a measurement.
{"formula": "GdRuCu", "space_group": "Imma", "property": "orbital make-up of the electronic states", "method": {"name": "r²SCAN, with Löwdin's projections of the states", "program": "our DFT code", "known_error": "In our tests on 61 crystals, our DFT code and VASP agreed within 0.05 eV on a centre and 1 point on a share nine times in ten, but another choice of orbitals often changes a share by 10 to 60% of itself, and typically moves a centre by 0.1 eV, or by 0.3 for an early metal's d and 0.7 for a metal's p."}, "notes": ["Our DFT code projects the states on free atoms' orbitals, made orthogonal by Löwdin's method, and our own script averages over energy, so counts and shares are approximate.", "A shell's centre is the mean energy of the middle 80% of its filled states, over all its element's atoms, and its marks are the means around their 10% and 90% points. Its count includes its share of the bonds, so a formally empty shell has one too.", "r²SCAN puts Gd's filled 4f states about 3 eV too high, and its empty ones too low.", "Energies are from the Fermi level, and states are counted down to −12 eV, or −17 for Gd 5d. A shell may have gaps between its marks, so its centre is a mean and needn't be a level. Weight in a distant band can pull a mark far out, and the centre too.", "Densities of states are of both spins, and are converged to about 5%, except beside narrow peaks and in dips. Those at the Fermi level are averaged over about 0.1 eV, so beside a steep edge they take in its tail.", "The rest of the states lies in shells that aren't named, such as most elements' outer s, or in no orbital, as between the atoms. Most metals' empty p shells aren't projected on, so their neighbours' counts and shares take in part of that weight.", "The d shell of Gd is wide enough to take in part of the neighbours' states, so its weight in the filled states and at the Fermi level can be too high.", "These states are calculated without spin–orbit coupling, which would split Gd 4f.", "The remaining notes are on the crystal's structure and ground state.", "r²SCAN can choose the wrong magnetic order in a metal."], "values": {"filled_shells": {"Gd 5d": {"electrons_per_atom": 2.3, "centre_eV": -2.57, "lower_mark_eV": -4.8, "upper_mark_eV": -0.5}, "Gd 4f": {"electrons_per_atom": 7.1, "centre_eV": -5.11, "lower_mark_eV": -5.2, "upper_mark_eV": -5.0}, "Ru 4d": {"electrons_per_atom": 7.4, "centre_eV": -2.38, "lower_mark_eV": -4.3, "upper_mark_eV": -0.9}, "Cu 3d": {"electrons_per_atom": 9.7, "centre_eV": -3.3, "lower_mark_eV": -4.2, "upper_mark_eV": -2.0}}, "states_at_the_fermi_level_per_eV_per_atom": 0.65, "mean_states_per_eV_per_atom_in_ranges_from_the_fermi_level": {"−1.5 to 0 eV": 0.81, "−0.3 to 0 eV": 0.57, "0 to 0.3 eV": 0.81, "0 to 1.5 eV": 0.78}, "shares_at_the_fermi_level_percent": {"Ru 4d": 45, "Gd 5d": 28, "Cu 3d": 6, "Gd 4f": 2, "the rest": 19}, "states_at_the_fermi_level_per_eV_per_atom_of_its_element": {"Gd 5d": 0.55, "Gd 4f": 0.032, "Ru 4d": 0.89, "Cu 3d": 0.12}}, "structure": {"cell": {"a": 5.081, "b": 5.188, "c": 7.797}, "sites": [["Gd", "4e", 0, 0.25, 0.6278], ["Ru", "4a", 0, 0, 0], ["Cu", "4c", 0.25, 0.25, 0.25]], "relaxed_in": "r²SCAN", "starting_structure": "a guess, made by putting other elements into another crystal's structure, and relaxing or resizing it with learned potentials"}, "ground_state": {"method": "r²SCAN", "program": "our DFT code", "energy_above_hull_meV_per_atom": 0, "magnetic_order": "ferromagnetic"}, "notes_on_the_results": {"notes": ["Within 1.5 eV of the Fermi level the density of states, per eV and atom and averaged over about 0.1 eV, is highest (1.79) at the lower end of that range. Within 1.5 eV of the Fermi level it is lowest (0.47) at −0.40 eV."]}, "run_times": {"this_property": ["Our DFT code, r²SCAN single point with density of states (6 atoms, 9×9×9 k-mesh, 17×17×17 k-mesh for the density of states, spin-polarised): 1.8 min on 16 vCPUs (Intel Xeon)."]}}